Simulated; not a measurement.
{"formula": "Y3GaC", "space_group": "Imma", "property": "Bader charges", "method": {"name": "r²SCAN, with Bader's analysis of the density", "program": "our DFT code", "known_error": "In our tests on over 100 crystals, our DFT code's and VASP's mean charges of an element differed by 0.01 e in the median, and by about 0.3 e at most, in perchlorates, where our DFT code's match a calculation with all the electrons."}, "notes": ["A Bader charge is not an oxidation state: in a salt it's usually smaller, and in an alloy it also counts how the atoms share the space.", "Our own script averages the atoms' charges, and gives any maximum of the density on a bond between two like atoms of a non-metal or metalloid to those atoms.", "Electrons between the atoms, as in an electride, count as an atom's unless the density has a maximum there."], "values": {"mean_charges_e": {"Y": 1.6, "Ga": -2.4, "C": -2.41}, "mean_basin_volumes_Å3": {"Y": 17.3, "Ga": 42.3, "C": 19.6}}, "structure": {"cell": {"a": 6.868, "b": 9.672, "c": 6.847}, "sites": [["Y", "4e", 0, 0.25, 0.0572], ["Y", "8g", 0.25, 0.5292, 0.25], ["Ga", "4e", 0, 0.25, 0.5051], ["C", "4a", 0, 0, 0]], "relaxed_in": "r²SCAN", "starting_structure": "a guess, made by putting other elements into another crystal's structure, and relaxing or resizing it with learned potentials"}, "ground_state": {"method": "r²SCAN", "program": "our DFT code", "energy_above_hull_meV_per_atom": 0, "magnetic_order": "none"}, "run_times": {"this_property": ["Our DFT code, r²SCAN single point with Bader charges (10 atoms, 384 k-points): 25 s on 4 vCPUs (AMD EPYC)."]}}